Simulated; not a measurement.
{"material": "amorphous Ge₃₈Se₆₂", "family": "chalcogenide glasses", "design": {"Ge": 38, "As": 0, "Sb": 0, "Si": 0, "Ga": 0, "chalcogens": {"Se": 100}}, "nominal_atomic_percent": {"Ge": 38, "Se": 62.0}, "method": "One small cell of this glass, which a learned potential quenched from the melt. r²SCAN-D3 in the DFT code relaxed the atoms without spin, in a cell whose volume the potential had set, and HSE06 was run on the result. A gap lies between a cell's highest filled and lowest empty levels at Γ. The gap without tail states leaves about four orbitals per hundred atoms out of each band. The formation energy is from the elements' crystals, with no correction. The quench is many orders of magnitude faster than any real melt's, and the glass has no hydrogen or pores, so a deposited film may be denser or lighter. This composition may crystallise or unmix when it is really melted. In tests r²SCAN-D3 lowered the potential's resting cells by 20 to 75 meV/atom, so the potential's structures are approximate.", "check_against_measurements": "None of these values has been checked against measurements.", "atoms_in_the_cell": {"Ge": 30, "Se": 49}, "shows_crystalline_order": false, "formation_energy_ev_per_atom": -0.187, "r2scan_gap_ev": 1.018, "r2scan_gap_without_tail_states_ev": 1.625, "hse06_gap_ev": 1.459, "hse06_gap_without_tail_states_ev": 2.13, "relaxation": {"converged": true, "steps": 14, "energy_change_ev": -2.616, "largest_force_left_ev_per_angstrom": 0.063}, "structure_from_the_learned_potential": {"cubic_cell_side_angstrom": 13.29, "positions_angstrom": {"Ge": [[2.207, 0.047, 8.805], [5.169, 12.153, 1.757], [3.058, 9.947, 10.711], [2.149, 7.613, 2.92], [13.05, 10.582, 3.641], [8.117, 6.901, 12.83], [8.946, 6.046, 6.801], [0.167, 13.038, 1.741], [0.934, 5.131, 4.601], [3.304, 12.486, 12.985], [10.962, 3.405, 12.771], [8.99, 1.796, 11.096], [7.209, 9.165, 5.77], [6.27, 3.555, 7.413], [12.796, 2.794, 6.132], [1.096, 2.238, 0.095], [6.254, 8.652, 2.308], [8.946, 3.721, 2.573], [4.653, 7.484, 12.358], [7.315, 1.108, 2.398], [6.484, 5.696, 4.523], [1.111, 7.071, 10.285], [8.773, 9.749, 9.158], [3.314, 4.496, 11.568], [12.612, 9.741, 0.424], [0.162, 12.498, 6.652], [7.355, 0.035, 9.197], [1.612, 3.749, 8.251], [10.769, 8.155, 11.01], [7.062, 12.672, 5.464]], "Se": [[9.271, 9.654, 6.843], [1.535, 5.244, 2.354], [13.199, 3.649, 11.927], [1.706, 11.833, 3.073], [8.162, 9.193, 3.582], [9.249, 1.642, 3.687], [6.67, 1.362, 11.075], [9.661, 0.557, 9.17], [1.95, 3.203, 5.795], [4.553, 10.14, 2.936], [2.713, 10.089, 13.051], [5.599, 10.807, 6.211], [9.488, 4.115, 11.044], [5.327, 0.477, 3.671], [7.482, 12.407, 1.126], [2.037, 6.611, 12.466], [0.089, 2.047, 2.252], [12.047, 0.67, 5.388], [8.724, 3.686, 7.289], [12.131, 6.364, 10.208], [2.498, 5.914, 8.668], [6.352, 6.996, 6.594], [13.209, 12.821, 9.013], [6.834, 9.036, 13.281], [2.533, 12.714, 6.54], [6.047, 0.819, 7.337], [10.773, 4.709, 1.43], [8.826, 5.652, 4.078], [1.761, 7.185, 5.342], [6.924, 11.058, 9.823], [10.893, 10.333, 10.085], [5.718, 3.552, 4.985], [8.556, 7.495, 10.178], [10.252, 1.152, 13.023], [4.721, 8.418, 10.098], [12.929, 8.42, 2.594], [12.572, 3.316, 8.428], [5.641, 5.32, 11.889], [3.003, 2.211, 9.403], [7.064, 3.175, 1.236], [0.728, 13.188, 12.655], [3.768, 12.235, 10.309], [1.061, 9.361, 9.6], [12.672, 10.349, 5.961], [3.368, 2.81, 0.157], [11.92, 4.581, 4.849], [5.319, 6.47, 2.592], [10.571, 8.276, 0.066], [11.479, 11.712, 2.119]]}}, "structure_relaxed_by_dft": {"cubic_cell_side_angstrom": 13.29, "positions_angstrom": {"Ge": [[2.127, 0.15, 9.012], [4.797, 12.206, 1.835], [3.12, 9.984, 10.614], [1.986, 7.669, 2.754], [12.931, 10.744, 3.745], [7.913, 6.624, 12.828], [9.804, 5.503, 6.336], [0.081, 13.137, 1.77], [0.812, 5.183, 4.311], [3.634, 12.759, 12.777], [10.929, 3.278, 12.704], [9.058, 1.632, 10.928], [7.21, 9.217, 5.959], [6.714, 3.501, 7.49], [12.932, 2.801, 6.13], [1.072, 2.451, 0.261], [6.322, 8.712, 2.406], [8.752, 3.679, 2.502], [4.542, 7.63, 12.662], [7.086, 1.085, 2.319], [6.385, 5.782, 4.646], [1.231, 6.966, 10.16], [8.765, 9.794, 9.405], [3.417, 4.504, 11.774], [12.683, 9.635, 0.488], [0.039, 12.684, 6.803], [7.26, 13.218, 9.178], [2.321, 3.486, 8.087], [10.977, 8.027, 10.891], [6.967, 12.633, 5.397]], "Se": [[9.262, 9.692, 7.101], [0.901, 5.535, 2.031], [13.137, 3.688, 11.968], [1.581, 12.023, 3.219], [8.197, 9.208, 3.786], [9.032, 1.582, 3.578], [6.707, 1.428, 10.934], [9.611, 0.266, 9.059], [1.719, 3.1, 4.997], [4.441, 10.034, 2.816], [2.984, 10.384, 12.937], [5.561, 10.828, 6.319], [9.697, 3.9, 10.768], [5.208, 0.516, 3.753], [7.118, 12.4, 1.042], [1.973, 6.602, 12.434], [12.962, 2.101, 2.174], [11.812, 0.761, 5.633], [9.126, 3.303, 6.945], [12.212, 6.431, 9.639], [2.696, 5.848, 8.721], [6.323, 7.09, 6.636], [13.179, 12.679, 9.18], [7.132, 8.922, 0.188], [2.283, 0.118, 6.609], [6.06, 0.845, 7.295], [10.565, 4.628, 1.314], [8.673, 5.713, 3.839], [1.789, 7.084, 5.192], [6.819, 10.991, 9.971], [10.905, 10.333, 10.271], [5.574, 3.704, 5.207], [8.649, 7.499, 10.322], [10.234, 1.024, 12.91], [4.781, 8.364, 10.322], [12.77, 8.585, 2.803], [13.138, 3.218, 8.381], [5.799, 5.524, 11.962], [2.798, 2.056, 10.199], [6.821, 3.184, 1.218], [1.042, 0.084, 12.847], [3.895, 11.96, 9.566], [1.033, 9.301, 9.738], [12.766, 10.479, 6.067], [3.272, 3.091, 0.639], [11.748, 4.47, 4.877], [5.255, 6.582, 2.72], [11.225, 7.789, 13.223], [11.394, 11.841, 2.195]]}}, "run_times": ["a learned potential's quench at 0.5 K/ps in LAMMPS, 4 melts to a run, 4 runs (400 atoms): 5,133 to 6,353 s each on 4 vCPUs (AMD EPYC).", "a learned potential's quench of 6 small cells in LAMMPS (79 atoms): 232 s on 4 vCPUs (AMD EPYC).", "r²SCAN-D3 relaxation, 6 runs (79 atoms): 91 to 579 s each on 16 vCPUs (AMD EPYC, Intel Xeon).", "r²SCAN-D3 single point, 6 runs (79 atoms): 8 to 23 s each on 16 vCPUs (AMD EPYC, Intel Xeon).", "HSE06 single point, 6 runs (79 atoms): 25 to 39 s each on 16 vCPUs (AMD EPYC, Intel Xeon)."]}